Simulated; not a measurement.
{"property": "local vibrational modes of a defect", "host": "4H-SiC", "formula": "SiC", "defect": "an interstitial N paired with an interstitial O", "symbol": "N_i–O_i", "charge": "-1", "space_group_of_the_host": "P6_3mc", "series": ["Local modes of an interstitial N paired with another defect, in 4H-SiC", "Local modes of N_i–O_i in 4H-SiC, by charge", "Local modes of N_i–O_i(-1) across hosts"], "method": "Every value is calculated by DFT, and not measured, in the plane-wave PAW program VASP 6.6.1, and is in the meta-GGA r²SCAN unless it's under another method's name. The cell has 96 sites, on the lattice of r²SCAN in our DFT code, with one mean-value k-point, a cutoff of 500 eV and the PAW files C_GW_new, N_GW_new, O_GW_new and Si. Its charge has a uniform background, and its forces no correction for that. Each run began with a rough one in PBEsol, from neutral atoms, whose mismatch in charge can set off a BRMIX warning there. The form and spin that it starts from were the lowest at this charge in HSE06, in a search of many sites, shapes and spins in our DFT code, on an earlier build, in which this charge is stable for some Fermi levels. That leaves out states whose carrier spreads into the host's bands. Such a search misses a lower form in about 4% of cases. r²SCAN relaxed that start, and moved each light atom (N#2 and O#1) by ±0.02 Å along three axes. The other force constants began as the perfect supercell's in r²SCAN, with guessed springs for new bonds. Those that a local mode needs were then calculated, by further moves along it, until at least 95% of it lay along calculated moves. That analysis is by our own code. To compare methods, the screened hybrid HSE06 and the GGAs PBEsol and RPBE were each set to relax the defect in that cell, and to move it there along the highest of those modes, up to three (only the highest of a degenerate set), allowing for a small change in their shape. All keep that one lattice. Each method's own would change its values. There is no dispersion term, spin–orbit coupling, temperature or zero-point expansion of the lattice.", "lab_check": "For modes of heavier atoms, r²SCAN passed a check against 45 measured lines in semiconductors, with none in an oxide. It found no mode for one. Its harmonic values of the rest were 2.0% off on average and 9% at worst, and its changes between defects in one host were 8% off, with the right sign in 269 of the 270 that were over 3%. HSE06 was about 2% off, and PBEsol and RPBE 3 to 4% too low. Over both H and heavier atoms, 45 isotope shifts were 4.6% off. Most of the measured lines were read in abstracts, reviews and tables, and no mode in a gap of the host's bands was among them.", "known_error": "In 95 defects in oxides, nitrides and other crystals with wide gaps, a cell of about twice this size changed local modes by 0.5% on average and 2.6% at most, but for one that relaxed otherwise. A 2×2×2 k-mesh changed those of about 120 defects by 0.2% on average and 3% at most. Harder PAW files at 950 eV changed 115 defects' modes by 0.5% on average and 7% at most. Moving every atom changed three defects' by at most 0.2%. A mode near a band's edge can count as local in one cell and not in another, and one can be missed if it's weakly localised, above all in a gap, or if it lies mostly on a displaced neighbour. Under 1,000 cm⁻¹ HSE06's values, which come from its forces, are now and then rough. ", "definitions": "A local mode here lies outside the perfect crystal's phonon bands (over 1% above their top, or in a gap and 2.5% clear of them), and has at least 30% of its kinetic energy on the light atoms and their neighbours. The defect's other atoms may have modes of their own, which are given apart, and only where they were calculated and lie over 2% above the bands. The point group is that of the atoms within about 3 Å of the defect, to 0.05 Å. Modes that it makes degenerate are given as one, at their mean, since the cell's shape and its k-points can split them, and can lower the point group too. Wavenumbers are harmonic unless they're called anharmonic, and are for each element's commonest isotope. Whether a mode shows in infrared absorption or Raman scattering isn't calculated. A light atom's force constants and own wavenumbers are with every other atom held, along its three principal axes, and aren't lines of a spectrum. Its quartiles are those of the wavenumbers among which its kinetic energy along that axis is shared once all atoms move. Inside the host's bands these are rough, since they rest mostly on the perfect crystal's force constants, and are no sharp lines. A small v is a vacancy.", "structure_in_r²SCAN": {"shape": "One O lies between the sites, with 1 C at 1.43 Å and 3 Si at 1.84 to 2.01 Å. One N lies 0.71 Å from a 4-fold site of C, with 1 C at 1.42 Å and 2 Si at 1.68 to 1.74 Å. Those two atoms are 2.16 Å apart. Of the host's other atoms, these have drawn apart: C–Si from 1.88 to 2.71 Å.", "point_group": "Cs", "atoms_Å": {"O#1": "0.000 0.000 0.000", "N#2": "-0.002 2.061 0.650", "C#3": "0.000 0.761 1.210", "Si#4": "0.000 3.445 1.611", "Si#5": "-0.001 1.535 -1.006", "Si#6": "1.487 -1.095 -0.785", "Si#7": "-1.491 -1.097 -0.786", "C#8": "0.000 3.221 3.504", "Si#9": "-1.684 0.380 1.827", "C#10": "-1.611 0.651 -1.593", "Si#11": "1.683 0.381 1.827", "C#12": "1.609 0.652 -1.595"}, "largest_force_left_eV/Å": 0.007}, "electrons_in_r²SCAN": {"net_spin_μB": 0, "least_gap_within_one_spin_at_the_k_point_eV": 2.28, "energies_of_other_net_spins_above_it_unrelaxed_eV": {"2 μB": 2.44}}, "top_of_the_host's_phonon_bands_in_r²SCAN": "956 cm⁻¹, from the force constants of a perfect cell of 160 sites. Those lack the long-range field of the longest longitudinal optical waves, which may lie higher, or in a gap. Without that field a gap among the optical bands can also close, and a mode in it then isn't listed.", "local_modes": [{"r²SCAN_wavenumber_cm⁻¹": 1271, "degeneracy": 1, "lies": "33% above the host's phonon bands", "motion": "It mainly stretches C#3–N#2.", "shares_of_its_kinetic_energy": {"N#2": 0.63, "C#3": 0.32, "Si#4": 0.02}, "moves_for_a_longest_of_1": {"O#1": "0.00 -0.10 -0.06", "N#2": "0.00 1.00 -0.01", "C#3": "0.00 -0.67 0.38", "Si#4": "0.00 -0.11 -0.08", "Si#5": "0.00 -0.01 -0.05"}, "changes_of_bonds_with_those_moves": {"N#2–C#3": 1.69, "N#2–Si#4": -0.95, "N#2–Si#5": 0.35}, "direction_of_N#2's_move": "90° from the c axis", "isotopes_in_r²SCAN": [{"change": "¹⁵N in place of ¹⁴N at N#2", "wavenumber_cm⁻¹": 1244, "shift_cm⁻¹": -26.3}, {"change": "¹³C in place of ¹²C at C#3", "wavenumber_cm⁻¹": 1256, "shift_cm⁻¹": -15.1}], "by_method_cm⁻¹": {"r²SCAN": 1271, "HSE06": 1300, "PBEsol": 1255, "RPBE": 1249}, "methods'_range_as_%_of_their_mean": 4.0}, {"r²SCAN_wavenumber_cm⁻¹": 1076, "degeneracy": 1, "lies": "13% above the host's phonon bands", "shares_of_its_kinetic_energy": {"N#2": 0.46, "C#3": 0.34, "O#1": 0.08, "Si#4": 0.05}, "moves_for_a_longest_of_1": {"O#1": "0.00 -0.10 0.37", "N#2": "0.00 0.40 0.91", "C#3": "-0.02 0.30 -0.89", "Si#4": "0.00 -0.17 -0.16", "Si#5": "0.00 -0.08 -0.10", "Si#9": "-0.05 -0.01 0.00", "C#10": "-0.10 0.02 -0.14", "Si#11": "0.06 -0.01 0.00", "C#12": "0.10 0.02 -0.14"}, "changes_of_bonds_with_those_moves": {"N#2–C#3": -0.62, "N#2–Si#4": -1.08, "N#2–Si#5": 1.12, "O#1–C#3": -0.84, "O#1–Si#5": 0.27}, "direction_of_N#2's_move": "24° from the c axis", "isotopes_in_r²SCAN": [{"change": "¹⁵N in place of ¹⁴N at N#2", "wavenumber_cm⁻¹": 1061, "shift_cm⁻¹": -15.5}, {"change": "¹⁸O in place of ¹⁶O at O#1", "wavenumber_cm⁻¹": 1072, "shift_cm⁻¹": -3.9}, {"change": "¹³C in place of ¹²C at C#3", "wavenumber_cm⁻¹": 1062, "shift_cm⁻¹": -14.4}], "by_method_cm⁻¹": {"r²SCAN": 1076, "HSE06": 1102, "PBEsol": 1053, "RPBE": 1048}, "methods'_range_as_%_of_their_mean": 5.0}, {"r²SCAN_wavenumber_cm⁻¹": 1013, "degeneracy": 1, "lies": "6% above the host's phonon bands, but so near them that the longest longitudinal optical waves, which the cell lacks, may reach it", "shares_of_its_kinetic_energy": {"C#3": 0.35, "O#1": 0.34, "N#2": 0.12, "C#12": 0.04, "C#10": 0.03, "Si#4": 0.02}, "moves_for_a_longest_of_1": {"O#1": "0.02 -0.52 -0.68", "N#2": "0.00 0.11 0.52", "C#3": "-0.15 0.77 0.62", "Si#4": "0.00 -0.13 -0.09", "Si#5": "0.00 0.04 -0.11", "Si#9": "0.03 0.03 0.03", "C#10": "0.24 -0.16 0.11", "Si#11": "0.04 0.03 0.05", "C#12": "-0.25 -0.16 0.12"}, "changes_of_bonds_with_those_moves": {"N#2–C#3": -0.57, "N#2–Si#4": -0.55, "N#2–Si#5": 0.62, "O#1–C#3": 1.79, "O#1–Si#5": 0.15, "O#1–Si#6": -0.52, "O#1–Si#7": -0.49}, "direction_of_O#1's_move": "37° from the c axis", "isotopes_in_r²SCAN": [{"change": "¹⁵N in place of ¹⁴N at N#2", "wavenumber_cm⁻¹": 1008, "shift_cm⁻¹": -5.0}, {"change": "¹⁸O in place of ¹⁶O at O#1", "wavenumber_cm⁻¹": 993, "shift_cm⁻¹": -19.1}, {"change": "¹³C in place of ¹²C at C#3", "wavenumber_cm⁻¹": 999, "shift_cm⁻¹": -13.1}], "by_method_cm⁻¹": {"r²SCAN": 1013, "HSE06": 1055, "PBEsol": 1017, "RPBE": 999}, "methods'_range_as_%_of_their_mean": 5.4}, {"r²SCAN_wavenumber_cm⁻¹": 1004, "degeneracy": 1, "lies": "5% above the host's phonon bands, but so near them that the longest longitudinal optical waves, which the cell lacks, may reach it", "motion": "It's mostly a motion of other atoms, with under a tenth of its kinetic energy on N#2 and O#1.", "shares_of_its_kinetic_energy": {"C#3": 0.75, "Si#9": 0.09, "Si#11": 0.09}, "moves_for_a_longest_of_1": {"O#1": "0.11 0.04 0.04", "N#2": "0.03 -0.01 -0.04", "C#3": "-1.00 -0.06 -0.03", "Si#9": "0.21 0.02 -0.07", "Si#11": "0.22 -0.03 0.06"}, "changes_of_bonds_with_those_moves": {"O#1–C#3": -0.11, "O#1–Si#7": 0.12}, "isotopes_in_r²SCAN": [{"change": "¹³C in place of ¹²C at C#3", "wavenumber_cm⁻¹": 975, "shift_cm⁻¹": -29.1}]}, {"r²SCAN_wavenumber_cm⁻¹": 689, "degeneracy": 1, "lies": "in the gap between the host's phonon bands, from 627 to 740 cm⁻¹", "shares_of_its_kinetic_energy": {"Si#5": 0.15, "C#8": 0.11, "C#12": 0.11, "N#2": 0.08, "C#3": 0.07, "C#10": 0.07, "O#1": 0.06}, "moves_for_a_longest_of_1": {"O#1": "-0.01 0.19 0.61", "N#2": "0.00 -0.49 0.62", "C#3": "0.00 -0.45 0.66", "Si#4": "0.00 0.03 -0.05", "Si#5": "-0.03 0.31 -0.70", "Si#6": "-0.01 0.23 -0.04", "Si#7": "0.00 0.19 -0.02", "C#8": "-0.03 0.80 0.60", "Si#9": "0.23 0.09 -0.09", "C#10": "-0.26 -0.75 0.01", "Si#11": "-0.22 0.11 -0.07", "C#12": "0.35 -0.94 0.02"}, "changes_of_bonds_with_those_moves": {"N#2–Si#5": 1.02, "O#1–C#3": -0.3, "O#1–Si#5": 0.82, "O#1–Si#6": 0.23, "O#1–Si#7": 0.24}, "isotopes_in_r²SCAN": [{"change": "¹⁵N in place of ¹⁴N at N#2", "wavenumber_cm⁻¹": 687, "shift_cm⁻¹": -2.0}, {"change": "¹⁸O in place of ¹⁶O at O#1", "wavenumber_cm⁻¹": 687, "shift_cm⁻¹": -2.3}]}], "light_atoms_in_r²SCAN": [{"atom": "N#2", "neighbours_Å": {"C#3": 1.416, "Si#4": 1.685, "Si#5": 1.737}, "principal_axes": [{"axis": "0.00 0.97 0.26", "force_constant_eV/Å²": 62.9, "own_wavenumber_cm⁻¹": 1106, "quartiles_cm⁻¹": [1080, 1270, 1270]}, {"axis": "0.00 0.26 -0.97", "force_constant_eV/Å²": 35.0, "own_wavenumber_cm⁻¹": 825, "quartiles_cm⁻¹": [500, 740, 1080]}, {"axis": "1.00 0.00 0.00", "force_constant_eV/Å²": 5.68, "own_wavenumber_cm⁻¹": 332, "quartiles_cm⁻¹": [230, 280, 380]}]}, {"atom": "O#1", "neighbours_Å": {"C#3": 1.43, "Si#5": 1.835, "Si#6": 2.007, "Si#7": 2.011}, "principal_axes": [{"axis": "0.01 -0.42 -0.91", "force_constant_eV/Å²": 34.6, "own_wavenumber_cm⁻¹": 767, "quartiles_cm⁻¹": [500, 630, 1010]}, {"axis": "0.00 -0.91 0.42", "force_constant_eV/Å²": 22.8, "own_wavenumber_cm⁻¹": 623, "quartiles_cm⁻¹": [500, 600, 620]}, {"axis": "1.00 0.00 0.01", "force_constant_eV/Å²": 16.6, "own_wavenumber_cm⁻¹": 532, "quartiles_cm⁻¹": [400, 510, 530]}]}], "bonds_by_method_Å": {"N#2–C#3": {"r²SCAN": 1.416, "HSE06": 1.413, "PBEsol": 1.415, "RPBE": 1.42}, "O#1–C#3": {"r²SCAN": 1.43, "HSE06": 1.415, "PBEsol": 1.42, "RPBE": 1.433}}, "host_crystal": {"primitive_cell_Å": ["3.0779 0.0000 0.0000", "-1.5390 2.6655 0.0000", "0.0000 0.0000 10.0772"], "supercell_matrices": {"96 sites": [[4, 2, 0], [-2, 2, 0], [1, 2, 1]]}}, "run_times": ["r²SCAN relaxation, force constants and local modes, in VASP, in the small cell (98 atoms): 3,790 s on 16 vCPUs (Intel Xeon).", "HSE06 relaxation and displacements, in VASP, in the small cell (98 atoms): 1,516 s on 32 vCPUs (Intel Xeon).", "PBEsol relaxation and displacements, in VASP, in the small cell (98 atoms): 481 s on 16 vCPUs (AMD EPYC).", "RPBE relaxation and displacements, in VASP, in the small cell (98 atoms): 598 s on 16 vCPUs (AMD EPYC).", "r²SCAN single point at another spin, in VASP, in the small cell (98 atoms): 127 s on 16 vCPUs (AMD EPYC)."]}